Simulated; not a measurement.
{"formula": "La3TcO7", "space_group": "Cmcm", "property": "Bader charges", "method": {"name": "r²SCAN, with Bader's analysis of the density", "program": "our DFT code", "known_error": "In our tests on over 100 crystals, our DFT code's and VASP's mean charges of an element differed by 0.01 e in the median, and by about 0.3 e at most, in perchlorates, where our DFT code's match a calculation with all the electrons."}, "notes": ["Sites are numbered by element in the order of the structure's list, and are given only where an element's atoms differ by 0.05 e or more.", "A Bader charge is not an oxidation state: in a salt it's usually smaller, and in an alloy it also counts how the atoms share the space.", "Our own script averages the atoms' charges, and gives any maximum of the density on a bond between two like atoms of a non-metal or metalloid to those atoms.", "The remaining notes are on the crystal's structure and ground state.", "r²SCAN can choose the wrong magnetic order, or give one to a crystal that really has none."], "caution": "The crystal's structure or ground state is in some doubt; see the notes after the results.", "structure": {"cell": {"a": 11.15, "b": 7.433, "c": 7.728}, "sites": [["La", "4a", 0, 0, 0], ["La", "8g", 0.2189, 0.3148, 0.25], ["Tc", "4b", 0, 0.5, 0], ["O", "4c", 0, 0.4247, 0.25], ["O", "8g", 0.1299, 0.0295, 0.25], ["O", "16h", 0.1232, 0.3181, 0.5393]], "relaxed_in": "r²SCAN", "starting_structure": "a guess, made by putting other elements into another crystal's structure, and relaxing or resizing it with learned potentials"}, "values": {"mean_charges_e": {"La": 2.15, "Tc": 2.32, "O": -1.26}, "charges_of_unlike_sites_e": {"O1": -1.18, "O2": -1.37, "O3": -1.22}, "mean_basin_volumes_Å3": {"La": 18.2, "Tc": 9.7, "O": 13.7}}, "ground_state": {"method": "r²SCAN", "program": "our DFT code", "energy_above_hull_meV_per_atom": 6, "magnetic_order": "antiferromagnetic"}, "notes_on_the_results": {"notes": ["The remaining notes are on the crystal's structure and ground state.", "Without a U, the gap in r²SCAN of a compound with moments on an open d shell can be several times too narrow."]}, "run_times": {"this_property": ["Our DFT code, r²SCAN single point with Bader charges (22 atoms, 192 k-points, spin-polarised): 2.0 min on 16 vCPUs (Intel Xeon)."]}}